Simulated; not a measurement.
{"title": "Electromigration barriers: the Al interstitial in CuAl2", "crystal": {"formula": "CuAl2", "structure": "θ phase", "space group": "I4/mcm (140)", "r²SCAN conventional cell's edges in Å, and its angles": [6.002, 6.002, 4.799, 90.0, 90.0, 90.0]}, "method": "Plane-wave PAW DFT in our DFT code, in a periodic cell of 96 sites, at the perfect crystal's lattice at 0 K, with no spin–orbit coupling or zero-point energy. The learned potential PET-MAD proposed the starting structures, and gives none of the values. Structures and vibrations are r²SCAN's, without spin, with 0.25 eV of Gaussian smearing and k-points about 0.26 Å⁻¹ apart. Energies are single points on an interpolated mesh that is three times as fine, extrapolated from 0.15 eV of smearing to none, each with a search for lower electronic and magnetic states at 0.37 Å⁻¹. PBEsol and RPBE take those structures, scaled to their own volumes of the crystal. The smooth cutoff's middle is 450 eV in r²SCAN and 360 eV in the others. Each energy is corrected to zero pressure, by r²SCAN's stress and bulk modulus.", "lab_check": "This method missed its lab check. The main method differed from the measured values of 12 energies of vacancies' formation and migration by 12% on average; 5 elements' activation energies of self-diffusion by 3% on average; 5 elements' diffusion coefficients at high temperatures by a factor of 6.9 on average (all too low); 7 tracers' activation energies in compounds by 27% on average (5 too high); and 4 tracers' diffusion coefficients in compounds by a factor of 110 on average (all too low). Those are in Al, Co, Cu, Mo, MoSi2, Ni2Si, Ni3Al, NiAl, TiAl and W, and we found no firm value for Ru, Rh or Ir. Only the compounds' tracers were outside our limits. Compounds were taken as exactly stoichiometric, though a slight excess of one element can move their energies by more than these misses.", "our_tests": "In r²SCAN, in five or six crystals of high symmetry, cells of over twice the size moved 24 single defects' formation energies by 2% on average (0.13 eV at most), and 10 vacancies' barriers by 2% (0.08 eV). One of those cells' 9 searches for an interstitial missed its lowest form, by 0.2 eV. Denser k-points moved such energies by under 1% on average, and prefactors by up to threefold. A second search, on another potential, repeated 20 of 20 defects' barriers, and VASP's single points differed on 13 by under 1% on average (0.04 eV at most). A search can still miss a lower form or route. ", "about": "As this defect travels it carries 1 Al atom with it. A migration barrier is the highest saddle of the lowest route found on which the defect advances without end, over the lowest form that has the same atoms, which needn't lie on that route. How much it carries depends on its number too, so the activation energy adds its formation energy, with atoms taken from or given to the bulk. That is an effective energy at 300 °C, with the chemical potentials that the bulk's single defects set at the exact composition. Rates are from classical harmonic transition-state theory, with the forms in equilibrium with each other, and are poor for barriers under about 0.15 eV. All methods use r²SCAN's vibrations of all the free atoms, in which any mode under 1.0 THz counts as that, but for a saddle's unstable one. Diffusion is that of a walk on the listed hops. A hop with no prefactor of its own takes that of r²SCAN's limiting one, and a form with no vibrations of its own takes the entropy of r²SCAN's lowest. The walk's count of parallel paths can be threefold off. The temperatures stand for a working chip, an accelerated test and the hottest step in making its wiring, at zero pressure. The current's force isn't calculated here. Lengths are in Å, volumes in Å³, charges in e and moments in μB. Bader charges are rough, and are left out where the program found their basins unstable. In r²SCAN the Al interstitial rests at 0 K as Al on Cu's site and Cu interstitial, which is 0.66 eV lower, and its barrier counts from there.", "search": {"about": "The potential tried the extra atom's hops, alone and in exchange with a neighbour. The defect could have at most two further misplaced atoms or empty sites, within about 5 Å. It sought no saddle over 7 eV. r²SCAN screened the likely hops by single points, and refined the lowest routes by climbing-image elastic bands.", "on the potential": {"forms": 5, "elastic bands": 284}, "in r²SCAN": {"single points": 15, "relaxations": 2, "elastic bands": 3}}, "effective formation energy of its lowest form, eV": {"r²SCAN": 1.56, "PBEsol": 1.55, "RPBE": 1.29, "spread": "0.27 eV, or 18% of their mean size"}, "binding energy of form 1 against its parts far apart (Al on Cu's site and Cu interstitial), in eV, positive if bound": {"r²SCAN": 0.35, "PBEsol": 0.34, "RPBE": 0.3}, "supercell": [[0.0, 12.0034, 0.0], [-12.0034, 0.0, 0.0], [-6.0017, 6.0017, 9.5986]], "perfect crystal, in r²SCAN": {"Al": {"mean Bader charge": 1.05, "mean Bader volume": 11.2}, "Cu": {"mean Bader charge": -2.1, "mean Bader volume": 20.8}}, "forms, with energies over each method's lowest": [{"form": 1, "energy, eV": {"r²SCAN": 0.0, "PBEsol": 0.0, "RPBE": 0.0}, "in r²SCAN": {"parts": [{"part": "Al on Cu's site", "neighbours": {"Cu": "1 at 2.36, 1 at 2.38, 1 at 2.45", "Al": "1 at 2.65, 1 at 2.68, 4 at 2.70, 1 at 2.75, 1 at 2.87"}}, {"part": "Cu interstitial", "neighbours": {"Al": "1 at 2.26, 2 at 2.28, 1 at 2.45, 1 at 2.50, 1 at 2.53", "Cu": "1 at 2.52, 1 at 2.58, 1 at 2.59"}}], "the parts' distances from each other, from an antisite's lattice site": [2.51], "other atoms far off any site, with that distance": [["Al", 0.69]], "structure": {"elements, in order": "Al65Cu32", "positions": [[-5.0161, 4.0048, -0.0059], [-3.8039, 11.064, 2.5832], [-4.0513, 1.3551, -0.0464], [-5.0453, 2.1617, 2.4661], [-11.0415, 3.9709, -0.0033], [-9.9467, 11.0354, 2.4101], [-9.9291, 0.9622, 0.0018], [-11.0355, 2.0584, 2.4094], [-8.0911, 6.9075, 2.4757], [-6.9592, 14.0411, 4.789], [-6.9854, 3.9636, 2.4181], [-8.0531, 5.0563, 4.8119], [-5.4385, 9.4037, -0.1103], [-3.9561, 5.0714, 2.4181], [-3.9511, 6.9127, -0.0034], [-5.0403, 7.9997, 2.4326], [-2.0501, 6.9672, 2.3974], [-12.9345, 14.0657, 4.8005], [-12.9317, 3.9711, 2.4099], [-14.0498, 5.0581, 4.804], [-11.0334, 9.9622, -0.0069], [-9.9765, 5.0389, 2.4098], [-10.0001, 6.919, -0.0055], [-11.0686, 8.0225, 2.4199], [-11.0638, 9.9528, 4.803], [-9.9433, 5.0726, 7.1522], [-9.9624, 6.9494, 4.8167], [-11.0785, 8.0929, 7.1364], [-8.1058, 12.9833, 2.4359], [-6.9566, 8.05, 4.8092], [-7.0131, 9.8157, 2.4494], [-8.0451, 11.0565, 4.7812], [-5.0628, 9.939, 4.8107], [-15.9449, 5.0406, 7.1799], [-3.9479, 6.9424, 4.8143], [-5.0422, 8.064, 7.196], [-1.9731, 13.0327, 2.3928], [-12.9658, 8.0335, 4.8132], [-12.9168, 9.9316, 2.4634], [-14.0404, 11.037, 4.8212], [-14.0948, 12.9068, 7.1355], [-6.9489, 2.1124, -0.0215], [-12.9766, 9.9538, 7.1906], [-8.0736, 5.0196, -0.0014], [-11.0493, 3.9588, 4.8003], [-9.9508, 11.0858, 7.1784], [-9.9377, 12.9578, 4.7935], [-11.0446, 14.016, 7.1284], [-8.048, 12.9819, 7.1921], [-0.9276, 2.0688, -0.0101], [-6.9351, 9.9759, 7.1734], [-2.0252, 5.0811, -0.0046], [-5.0458, 3.9526, 4.8039], [-15.9792, 11.0308, 7.1817], [-3.9543, 12.9541, 4.7859], [-5.061, 14.0297, 7.1696], [-14.0391, 6.9438, 7.217], [-7.305, 7.7253, 0.0153], [-12.9805, 15.9363, 7.1615], [-8.1435, 10.9805, -0.0439], [-8.0188, 6.9986, 7.196], [-0.9637, 8.0506, 0.0001], [-6.9173, 15.9334, 7.141], [-1.6721, 10.8739, -0.0045], [-5.9599, 11.9056, 1.1988], [-5.9962, 11.9878, 3.561], [-11.9456, 12.0353, 1.2179], [-11.9855, 12.0101, 3.6094], [-9.0104, 3.0159, 3.6126], [-9.0002, 15.0151, 6.0036], [-6.0174, 5.9623, 1.214], [-6.0077, 5.9951, 3.6115], [-2.9763, 3.0229, 3.6106], [-15.0027, 14.9906, 5.9883], [-12.0145, 6.0113, 1.202], [-12.0109, 5.998, 3.6094], [-12.0059, 5.9955, 6.0082], [-12.0062, 5.9708, 8.4193], [-9.0336, 8.9867, 3.6143], [-9.0008, 9.0262, 5.9877], [-5.9906, 6.0078, 5.9945], [-5.9495, 6.0366, 8.3779], [-2.9984, 8.9737, 3.6167], [-15.0099, 8.9877, 6.0043], [-15.0048, 8.9952, 8.3978], [-8.9985, 3.0004, 1.2031], [-12.0084, 12.0019, 5.9925], [-12.0187, 11.9745, 8.3857], [-8.9532, 9.0916, 8.3636], [-2.9505, 3.0766, 1.2172], [-6.0071, 12.0015, 5.9779], [-6.012, 12.015, 8.3875], [-15.0633, 14.9645, 8.3728], [-9.0775, 8.9691, 1.2142], [-9.0404, 15.0231, 8.4067], [-3.0428, 9.0111, 1.2066], [-3.9428, 11.0848, 0.0858]]}}}, {"form": 2, "energy, eV": {"r²SCAN": 0.66, "PBEsol": 0.65, "RPBE": 0.53}, "in r²SCAN": {"parts": [{"part": "Al interstitial", "neighbours": {"Al": "2 at 2.42, 1 at 2.48, 2 at 2.66", "Cu": "4 at 2.64"}}], "other atoms far off any site, with that distance": [["Al", 0.83], ["Al", 0.83]]}}], "hops, with energies likewise": [{"hop": 1, "from form": 2, "to form": 2, "moves": ["Al goes 1.25 Å along about ⟨010⟩, from Al's site to off the sites", "Al goes 1.13 Å, from off the sites to Al's site"], "saddle, eV": {"r²SCAN": 0.84, "PBEsol": 0.82, "RPBE": 0.68}, "r²SCAN Vineyard prefactor from form 1, THz": 4.2}, {"hop": 2, "from form": 2, "to form": 2, "moves": ["Al goes 2.98 Å along about ⟨112⟩, from Al's site to off the sites", "Al goes 1.95 Å along about ⟨110⟩, from off the sites to Al's site"], "saddle, eV": {"r²SCAN": 1.16, "PBEsol": 1.07, "RPBE": 0.92}, "r²SCAN Vineyard prefactor from form 1, THz": 31.0, "note": "To within 0.15 Å, its saddle is also that of this hop in another orientation, and they share its rate in the diffusion."}, {"hop": 3, "from form": 2, "to form": 2, "moves": ["Al goes 2.21 Å, from off the sites to Al's site", "Al goes 2.21 Å, from Al's site to off the sites"], "saddle, eV": {"r²SCAN": 1.19, "PBEsol": 1.09, "RPBE": 0.93}, "r²SCAN Vineyard prefactor from form 1, THz": 11.0}], "directions": {"in the basal plane": {"the hops in one period of r²SCAN's route, each in some orientation and sense": [1, 1], "limiting hop": {"r²SCAN": 1, "PBEsol": 1, "RPBE": 1}, "migration barrier, eV": {"r²SCAN": 0.84, "PBEsol": 0.82, "RPBE": 0.68, "spread": "0.17 eV, or 21% of their mean size"}, "form 1 isn't on this route, whose barrier from its own lowest form is, in eV": {"r²SCAN": 0.19, "PBEsol": 0.17, "RPBE": 0.15}, "activation energy, with its formation, eV": {"r²SCAN": 2.4, "PBEsol": 2.37, "RPBE": 1.97, "spread": "0.43 eV, or 19% of their mean size"}, "r²SCAN migration volume": 3.2, "rates": {"r²SCAN unstable mode, i THz": 2.4, "r²SCAN Vineyard prefactor from form 1, in the fixed cell, THz": 4.2, "prefactor with thermal expansion, as used, THz": 15.0, "log10 of the passages over one such saddle each way, per second, over the number of defects in the lowest form": {"100 °C": {"r²SCAN": 1.8, "PBEsol": 2.1, "RPBE": 4.0, "spread": 2.2}, "300 °C": {"r²SCAN": 5.8, "PBEsol": 5.9, "RPBE": 7.2, "spread": 1.4}, "400 °C": {"r²SCAN": 6.9, "PBEsol": 7.0, "RPBE": 8.1, "spread": 1.2}}}, "log10 of the defect's own diffusion coefficient at 300 °C, in cm²/s": {"r²SCAN": -9.9, "PBEsol": -9.7, "RPBE": -8.4}, "limiting saddle, in r²SCAN": {"moving atoms": [{"element": "Al", "off the straight line": 0.05, "neighbours": {"Al": "1 at 2.44, 1 at 2.46, 1 at 2.67, 2 at 2.72, 2 at 3.01", "Cu": "2 at 2.66"}}, {"element": "Al", "off the straight line": 0.01, "neighbours": {"Al": "2 at 2.45, 1 at 2.46, 2 at 2.63", "Cu": "2 at 2.47, 2 at 2.53"}}], "structure": {"elements, in order": "Al65Cu32", "positions": [[-4.4911, 4.3981, 0.0], [-3.9665, 11.0506, 2.3925], [-3.9664, 0.9737, -0.0001], [-5.054, 2.082, 2.3885], [-11.0398, 3.9629, 0.0], [-9.9876, 11.0217, 2.4009], [-10.3545, 1.1549, 0.0001], [-11.0776, 2.068, 2.4682], [-8.0505, 6.9433, 2.4265], [-6.9404, 14.0759, 4.8432], [-6.979, 3.995, 2.5379], [-8.0757, 5.0684, 4.8412], [-5.0492, 9.9286, 0.0], [-3.9003, 5.0979, 2.5098], [-3.9281, 7.0094, 0.0], [-5.0388, 8.0394, 2.4074], [-2.0268, 6.9794, 2.4078], [-12.9585, 14.0516, 4.795], [-12.9386, 3.9674, 2.4252], [-14.0468, 5.0437, 4.7862], [-11.06, 9.948, 0.0], [-9.9598, 5.0424, 2.4146], [-10.0548, 7.0245, 0.0], [-11.067, 8.0492, 2.4197], [-11.053, 9.9561, 4.7851], [-9.9682, 5.0489, 7.206], [-9.9612, 6.9594, 4.8094], [-11.0557, 8.0837, 7.2101], [-8.0982, 12.9131, 2.6234], [-6.9568, 8.05, 4.8036], [-6.9306, 9.9098, 2.4841], [-8.0452, 11.0453, 4.8124], [-5.0472, 9.9655, 4.7905], [-15.9893, 5.0201, 7.1978], [-3.9653, 6.9638, 4.7846], [-5.0759, 8.0696, 7.1305], [-2.0609, 12.9513, 2.4088], [-12.9421, 8.0743, 4.7554], [-12.9705, 9.9489, 2.401], [-14.0774, 11.0701, 4.7574], [-14.0522, 12.945, 7.1722], [-6.5809, 3.0974, 0.0001], [-12.9807, 9.9968, 7.0607], [-8.2003, 5.2194, 0.0001], [-11.0489, 3.9638, 4.8081], [-9.902, 11.0996, 7.0888], [-9.967, 12.9654, 4.8141], [-11.0404, 14.041, 7.1912], [-8.0285, 12.9811, 7.1908], [-0.969, 2.0421, 0.0], [-6.9369, 9.969, 7.1733], [-1.9456, 5.0697, -0.0001], [-5.0513, 3.9544, 4.8136], [-15.9615, 11.0441, 7.1839], [-3.9595, 12.9611, 4.7892], [-5.0653, 14.0509, 7.1789], [-14.0999, 6.9114, 6.9751], [-6.9607, 7.979, 0.0], [-12.9323, 15.9115, 7.1145], [-7.7998, 10.5912, 0.0], [-8.0625, 6.9496, 7.1898], [-0.9582, 8.051, 0.0], [-6.9688, 15.9506, 7.1976], [-2.0814, 11.0553, 0.0], [4.1095, 1.0352, -0.0001], [-6.0122, 11.9965, 1.215], [-5.9922, 12.0198, 3.6034], [-12.0511, 11.97, 1.2185], [-12.0187, 12.0005, 3.605], [-9.0115, 3.0122, 3.6212], [-9.0064, 15.016, 6.0085], [-6.0025, 5.9825, 1.2081], [-6.0018, 6.0082, 3.6099], [-3.0063, 2.9999, 3.6024], [-15.0123, 14.9924, 5.984], [-11.997, 6.0006, 1.2104], [-11.9942, 6.0096, 3.6067], [-11.9939, 6.0181, 5.9951], [-12.0139, 5.9948, 8.3835], [-9.0106, 8.9906, 3.6146], [-9.008, 9.0016, 5.9962], [-6.017, 5.9988, 5.9936], [-6.0494, 5.9683, 8.3802], [-3.0048, 9.0143, 3.5901], [-15.0133, 9.0139, 5.9774], [-14.9523, 8.9959, 8.3886], [-8.9506, 2.9942, 1.21], [-12.0035, 12.0099, 5.9888], [-12.0042, 11.9842, 8.3906], [-8.9356, 8.9977, 8.378], [-2.9339, 2.996, 1.2206], [-5.9925, 12.0113, 5.9918], [-5.9953, 12.0023, 8.3881], [-15.0374, 14.9583, 8.3705], [-9.0357, 8.9565, 1.2281], [-9.0105, 15.0098, 8.4001], [-3.0088, 9.0081, 1.1985]]}}}, "along c": {"the hops in one period of r²SCAN's route, each in some orientation and sense": [2], "limiting hop": {"r²SCAN": 2, "PBEsol": 2, "RPBE": 2}, "migration barrier, eV": {"r²SCAN": 1.16, "PBEsol": 1.07, "RPBE": 0.92, "spread": "0.25 eV, or 23% of their mean size"}, "form 1 isn't on this route, whose barrier from its own lowest form is, in eV": {"r²SCAN": 0.5, "PBEsol": 0.42, "RPBE": 0.39}, "activation energy, with its formation, eV": {"r²SCAN": 2.72, "PBEsol": 2.62, "RPBE": 2.21, "spread": "0.51 eV, or 20% of their mean size"}, "r²SCAN migration volume": 4.2, "rates": {"r²SCAN unstable mode, i THz": 1.9, "r²SCAN Vineyard prefactor from form 1, in the fixed cell, THz": 31.0, "prefactor with thermal expansion, as used, THz": 170.0, "log10 of the passages over one such saddle each way, per second, over the number of defects in the lowest form": {"100 °C": {"r²SCAN": -1.5, "PBEsol": -0.3, "RPBE": 1.9, "spread": 3.4}, "300 °C": {"r²SCAN": 4.0, "PBEsol": 4.8, "RPBE": 6.2, "spread": 2.2}, "400 °C": {"r²SCAN": 5.5, "PBEsol": 6.2, "RPBE": 7.4, "spread": 1.9}}}, "log10 of the defect's own diffusion coefficient at 300 °C, in cm²/s": {"r²SCAN": -11.8, "PBEsol": -11.0, "RPBE": -9.6}, "limiting saddle, in r²SCAN": {"moving atoms": [{"element": "Al", "off the straight line": 0.06, "neighbours": {"Al": "4 at 2.43", "Cu": "4 at 2.94"}}, {"element": "Al", "off the straight line": 0.31, "neighbours": {"Cu": "2 at 2.39, 2 at 2.55", "Al": "1 at 2.43, 1 at 2.58, 2 at 2.73, 1 at 2.90"}}], "structure": {"elements, in order": "Al65Cu32", "positions": [[-4.637, 4.3655, -0.2741], [-3.9519, 10.998, 2.3978], [-3.9246, 0.914, -0.0461], [-4.6362, 1.626, 2.6734], [-11.0568, 3.9473, 0.0098], [-9.9726, 11.0335, 2.4078], [-10.008, 0.9413, 0.0018], [-11.0565, 2.045, 2.3899], [-8.061, 6.9975, 2.3978], [-6.9468, 14.0592, 4.7944], [-7.376, 4.3658, 2.6732], [-8.133, 5.1227, 5.0162], [-5.0551, 9.9496, 0.0096], [-3.9244, 5.078, 2.4455], [-3.9519, 6.9973, 0.0017], [-5.0554, 8.0464, 2.3896], [-2.0405, 6.9622, 2.4075], [-12.9479, 14.0429, 4.8156], [-12.9596, 3.9473, 2.3897], [-14.0441, 5.0398, 4.7885], [-11.0573, 9.9487, 0.0096], [-10.0078, 5.0506, 2.3978], [-9.9725, 6.9623, -0.0081], [-11.0574, 8.0472, 2.39], [-11.0619, 9.9441, 4.773], [-9.9644, 5.0323, 7.2095], [-9.9983, 6.9881, 4.8033], [-11.0676, 8.0574, 7.204], [-8.0884, 12.9174, 2.4461], [-6.963, 8.0581, 4.8155], [-6.9576, 9.9496, 2.3899], [-8.05, 11.0338, 4.7888], [-5.0496, 9.9377, 4.8157], [-16.0, 5.0061, 7.1947], [-3.9629, 6.962, 4.7884], [-5.0665, 8.0411, 7.1825], [-2.0049, 12.9448, 2.3978], [-12.9543, 8.0517, 4.7728], [-12.9588, 9.9486, 2.3899], [-14.0178, 11.0076, 4.8035], [-14.0517, 12.9638, 7.2097], [-6.0062, 2.9955, 1.1998], [-12.9485, 9.9382, 7.2039], [-8.0885, 5.0779, -0.046], [-11.0682, 3.953, 4.8157], [-9.8815, 11.1245, 6.9819], [-9.9722, 12.956, 4.7888], [-11.0516, 14.0598, 7.1826], [-8.0162, 12.9898, 7.1949], [-0.9564, 2.045, 0.0096], [-6.9461, 9.9544, 7.1827], [-2.0052, 5.0506, 0.0017], [-5.0659, 3.9366, 4.7943], [-15.9739, 11.0415, 7.2098], [-3.8797, 12.8728, 5.0165], [-5.0602, 14.0534, 7.2254], [-14.1347, 6.8713, 6.9817], [-6.9575, 8.0465, 0.0098], [-12.965, 15.9395, 7.1825], [-8.0612, 10.998, 0.0019], [-8.0424, 6.9543, 7.2093], [-0.9555, 8.0472, 0.0097], [-6.9526, 15.9458, 7.2252], [-2.0403, 11.0335, -0.0084], [4.6265, 1.6257, -0.2733], [-6.0066, 12.0602, 1.1999], [-6.029, 11.9374, 3.6363], [-12.0082, 11.9958, 1.1998], [-12.0144, 11.9963, 3.5912], [-9.0684, 2.9734, 3.6362], [-9.0101, 14.998, 6.0193], [-6.0064, 5.9356, 1.1996], [-5.9836, 6.0582, 3.6358], [-2.9441, 3.0189, 3.6359], [-15.0063, 15.0011, 6.0192], [-12.0082, 6.0001, 1.1998], [-12.0018, 5.9994, 3.591], [-12.0066, 5.9944, 5.9789], [-11.9856, 5.9358, 8.362], [-9.0097, 8.9916, 3.5911], [-9.0045, 8.9963, 5.9789], [-6.0049, 5.9997, 6.019], [-6.0002, 5.9947, 8.4069], [-3.0032, 9.0042, 3.5911], [-15.0116, 8.9995, 5.979], [-15.0703, 9.0206, 8.3623], [-8.946, 2.996, 1.1999], [-12.0097, 12.0014, 5.9791], [-12.031, 12.0599, 8.3622], [-8.9461, 8.975, 8.362], [-3.0672, 2.9961, 1.1996], [-6.0079, 11.996, 6.0194], [-6.0128, 12.0011, 8.4072], [-15.0114, 15.0059, 8.4071], [-9.0103, 8.9978, 1.1999], [-9.005, 14.9933, 8.407], [-3.0026, 8.9977, 1.1997]]}}}}, "for reference, copper's vacancy, calculated alike": {"migration barrier, eV": {"r²SCAN": 0.81, "PBEsol": 0.82, "RPBE": 0.69}, "activation energy, with its formation, eV": {"r²SCAN": 1.96, "PBEsol": 2.07, "RPBE": 1.68}}, "run_times": ["r²SCAN relaxation of the crystal, and its stresses in each functional, in our DFT code (6 atoms): 61 s on 16 vCPUs (AMD EPYC).", "r²SCAN relaxation in our DFT code, 3 runs (96 to 97 atoms): 8 to 24 s each on 16 vCPUs (AMD EPYC).", "r²SCAN single point, with a search for lower electronic states, in our DFT code, 6 runs (96 to 97 atoms): 22 to 29 s each on one H200.", "PBEsol single point, with a search for lower electronic states, in our DFT code, 6 runs (96 to 97 atoms): 12 to 18 s each on one H200.", "RPBE single point, with a search for lower electronic states, in our DFT code, 6 runs (96 to 97 atoms): 11 to 21 s each on one H200.", "r²SCAN vibrations in our DFT code, 6 runs (96 to 97 atoms): 11 to 360 s each on one H200.", "search for forms and paths on a learned potential (97 atoms): 1,289 s on 16 vCPUs (AMD EPYC).", "r²SCAN single points on proposed structures in our DFT code, 3 runs (97 atoms): 12 to 18 s each on one H200.", "r²SCAN climbing-image elastic band in our DFT code, 3 runs (97 atoms): 13 to 26 s each on one H200."]}